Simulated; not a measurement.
{"series": "Adsorption of SiHCl3 on fluorinated crystalline oxides", "what_changes": "the oxide", "about": "These values are gathered from the members' own records, and the series may have further members that aren't given here. A pair of members is compared in the methods that have both. The methods disagree on it if two put it in opposite orders, each by more than any stated margin, and it's otherwise too close to tell if one is within that margin. Signs are counted likewise. A percentage is null where the mean size is within the margin. Agreement between methods doesn't show that they're right.", "quantities": [{"quantity": "adsorption energy, in eV", "methods_and_checks": ["Plane-wave PAW DFT, with one adsorbate in a periodic slab's cell. A learned potential proposed the poses, r²SCAN+rVV10 relaxed the best, and the other functionals took its lowest structure, which they relaxed again on metals and left as it was elsewhere, so another form may be lower in them. Each value is for the lowest structure found in which the adsorbate stays whole, counted from the clean slab and the free adsorbate, and is negative for binding. A member that reacted in every start, or in effect in its lowest structure, is missing. Reactions weren't searched for and no barrier was calculated, so a member with no remark on a lower product may be only metastable too. Members can also differ in their cell, as each one's coverage shows, and unlike surfaces in their slab's thickness and in how fully they're ended."], "members": [{"member": "fluorinated α-Al₂O₃(0001), with 15.3 bridging F per nm²", "note": "0.7 per nm²; no bond to the surface; its class is unchecked against measurements", "r²SCAN+rVV10": -0.32, "rev-vdW-DF2": -0.28, "RPBE-D3": -0.32, "HSE06-D3": -0.43, "ωB97M-V": -0.35}, {"member": "α-cristobalite SiO₂(101) with 4.9 F per nm²", "note": "0.6 per nm²; no bond to the surface; its class is unchecked against measurements", "r²SCAN+rVV10": -0.37, "rev-vdW-DF2": -0.3, "RPBE-D3": -0.32, "HSE06-D3": -0.41, "ωB97M-V": -0.38}, {"member": "fluorinated anatase TiO₂(101), with 5.2 terminal F and 5.2 bridging F per nm²", "note": "0.9 per nm²; no bond to the surface; its class is unchecked against measurements", "r²SCAN+rVV10": -0.35, "rev-vdW-DF2": -0.27, "RPBE-D3": -0.33, "HSE06-D3": -0.47, "ωB97M-V": -0.36}, {"member": "fluorinated wurtzite ZnO(10-10), with 11.9 F per nm²", "note": "0.7 per nm²; no bond to the surface; counted from a metastable form of the clean slab; the search also met a lower product of a reaction, at -1.78 eV in r²SCAN+rVV10; its class is unchecked against measurements", "r²SCAN+rVV10": -0.55, "rev-vdW-DF2": -0.37, "RPBE-D3": -0.34, "HSE06-D3": -0.54, "ωB97M-V": -0.54}, {"member": "fluorinated β-Ga₂O₃(010), with 2.9 terminal F and 8.7 bridging F per nm²", "note": "0.7 per nm²; Si bonded to the surface's F at 1.77 Å; counted from a metastable form of the clean slab; the search also met a lower product of a reaction, at -1.67 eV in r²SCAN+rVV10; its class is unchecked against measurements", "r²SCAN+rVV10": -0.9, "rev-vdW-DF2": -0.63, "RPBE-D3": -0.29, "HSE06-D3": -0.83, "ωB97M-V": -0.83}, {"member": "fluorinated bixbyite Y₂O₃(111), with 3.1 bridging F per nm²", "note": "0.5 per nm²; Si bonded to the surface's O at 1.64 Å; the search also met a lower product of a reaction, at -3.20 eV in r²SCAN+rVV10; its class is unchecked against measurements", "r²SCAN+rVV10": -2.0, "rev-vdW-DF2": -1.63, "RPBE-D3": -1.25, "HSE06-D3": -2.2, "ωB97M-V": -2.04}, {"member": "fluorinated monoclinic ZrO₂(-111), with 18.0 F per nm²", "note": "0.8 per nm²; Cl partly bonded to the surface's Zr at 3.46 Å; counted from a metastable form of the clean slab; its class is unchecked against measurements", "r²SCAN+rVV10": -0.46, "rev-vdW-DF2": -0.36, "RPBE-D3": -0.32, "HSE06-D3": -0.58, "ωB97M-V": -0.51}, {"member": "fluorinated bixbyite In₂O₃(111), with 3.4 bridging F per nm²", "note": "0.6 per nm²; Si bonded to the surface's O at 1.69 Å; the search also met a lower product of a reaction, at -1.60 eV in r²SCAN+rVV10; that product may have a partly filled band, so its energy may depend more than usual on the coverage; its class is unchecked against measurements; its own record has a doubt", "r²SCAN+rVV10": -1.05, "rev-vdW-DF2": -0.63, "RPBE-D3": -0.34, "HSE06-D3": -1.16, "ωB97M-V": -1.0}, {"member": "fluorinated rutile SnO₂(110), with 4.7 terminal F and 4.7 bridging F per nm²", "note": "0.8 per nm²; no bond to the surface; the search also met a lower product of a reaction, at -1.00 eV in r²SCAN+rVV10; that product may have a partly filled band, so its energy may depend more than usual on the coverage; its class is unchecked against measurements; its own record has a doubt", "r²SCAN+rVV10": -0.43, "rev-vdW-DF2": -0.34, "RPBE-D3": -0.33, "HSE06-D3": -0.5, "ωB97M-V": -0.43}], "agreement": {"margin": 0.05, "all methods": {"on_each_member's_sign": {"agree": 9, "disagree": 0}, "on_each_pair's_order": {"agree": 8, "disagree": 0, "too_close_to_tell": 28}}, "rev-vdW-DF2 against r²SCAN+rVV10": {"on_each_member's_sign": {"agree": 9, "disagree": 0}, "on_each_pair's_order": {"agree": 28, "disagree": 0, "too_close_to_tell": 8}, "mean_difference": 0.18, "mean_absolute_difference_as_percent_of_the_mean_size": 25.2, "mean_absolute_difference_in_changes_between_members_as_percent_of_their_mean_size": 28.9}, "RPBE-D3 against r²SCAN+rVV10": {"on_each_member's_sign": {"agree": 9, "disagree": 0}, "on_each_pair's_order": {"agree": 8, "disagree": 0, "too_close_to_tell": 28}, "mean_difference": 0.288, "mean_absolute_difference_as_percent_of_the_mean_size": 40.3, "mean_absolute_difference_in_changes_between_members_as_percent_of_their_mean_size": 63.0}, "HSE06-D3 against r²SCAN+rVV10": {"on_each_member's_sign": {"agree": 9, "disagree": 0}, "on_each_pair's_order": {"agree": 29, "disagree": 0, "too_close_to_tell": 7}, "mean_difference": -0.0767, "mean_absolute_difference_as_percent_of_the_mean_size": 13.2, "mean_absolute_difference_in_changes_between_members_as_percent_of_their_mean_size": 16.7}, "ωB97M-V against r²SCAN+rVV10": {"on_each_member's_sign": {"agree": 9, "disagree": 0}, "on_each_pair's_order": {"agree": 30, "disagree": 0, "too_close_to_tell": 6}, "mean_difference": -0.00111, "mean_absolute_difference_as_percent_of_the_mean_size": 4.2, "mean_absolute_difference_in_changes_between_members_as_percent_of_their_mean_size": 8.4}}}]}